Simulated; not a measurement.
{"series": "Wet etching of SiF₃–OH, with 3 further water molecules", "what_changes": "the etchant", "about": "These values are gathered from the members' own records, and the series may have further members that aren't given here. A pair of members is compared in the methods that have both. The methods disagree on it if two put it in opposite orders, each by more than any stated margin, and it's otherwise too close to tell if one is within that margin. Signs are counted likewise. A percentage is null where the mean size is within the margin. Agreement between methods doesn't show that they're right.", "quantities": [{"quantity": "the free-energy barrier at 25 °C, in kJ/mol, as the largest rise from the separate reactants, their complex or an intermediate", "methods_and_checks": ["Each cluster is a free molecule, whose name gives the bond that breaks after a dash, or as atoms 1 and 2 of its SMILES, and one step's rate isn't a film's etch rate. The functionals' values are def2-TZVPD single points by PySCF 2.15.1, in SMD water unless another continuum is named, on B3LYP-D4's structures, which a learned potential proposed, and with B3LYP-D4's vibrations. Any CCSD(T) is Psi4 1.11's DLPNO, with MP2's correction to the basis limit and ωB97M-V's solvation. The separate reactants are the cluster alone, and the etchant with its waters, each at 1 mol/L but for water, which is pure. Every method's barrier is along the path whose top is the lowest found by ωB97M-V, though it may start from a minimum beside that path, and every method's highest free energy is on that same path, which needn't be the lowest by the other methods. These calculations missed their check against measurements. ωB97M-V's barriers are 13 kJ/mol (17%) off on average for molecules in water, and order 49 of 53 clearly different pairs rightly, but its differences are about as far off as the measured ones are large. Against films' etch rates it's 27 kJ/mol (30%) off for Si, Ge and their compounds, and 44 (54%) too low for metals' oxides. It orders only 24 of 35 clear pairs of films rightly, and wrongly makes nitride faster than silica in dilute HF, and Ge slower than Si in H₂O₂.", {"for": ["OH⁻", "H₃O⁺ (hydrolysis)"], "about": "Water's own path also runs in such a bath, so a barrier above water's doesn't mean that this etchant slows the step."}, {"for": ["H₃O⁺ (hydrolysis)"], "about": "H₃O⁺ has to stay beside the bond, and one of its own few waters attacks, so its barrier is probably higher than in a bath. "}, {"for": ["H₃PO₄ with H₃O⁺"], "about": "The etchant's parts start together, and the cost of bringing them together from a dilute bath is left out."}], "members": [{"member": "OH⁻", "note": "Associative.", "ωB97M-V": 68.0, "PBE0-D3(BJ)": 65.8, "r²SCAN-D4": 55.1, "LC-ωPBE-D3(BJ)": 61.1, "CCSD(T)": 80.3, "ωB97M-V in C-PCM": 73.0}, {"member": "H₃O⁺ (hydrolysis)", "note": "Associative.", "PBE0-D3(BJ)": 66.3, "r²SCAN-D4": 60.7, "LC-ωPBE-D3(BJ)": 67.3, "CCSD(T)": 82.4, "ωB97M-V in C-PCM": 87.4}, {"member": "H₃PO₄", "note": "Associative. Its record lists a doubt.", "ωB97M-V": 42.0, "PBE0-D3(BJ)": 40.7, "r²SCAN-D4": 36.6, "LC-ωPBE-D3(BJ)": 45.9}, {"member": "H₂PO₄⁻", "note": "Associative.", "ωB97M-V": 43.7, "PBE0-D3(BJ)": 43.1, "r²SCAN-D4": 42.2, "LC-ωPBE-D3(BJ)": 48.3, "ωB97M-V in C-PCM": 43.3}, {"member": "H₃PO₄ with H₃O⁺", "note": "Associative. Its zero leaves out the coming together of H₃PO₄ and H₃O⁺ from a dilute bath, whose free energy is +10 kJ/mol by ωB97M-V at 1 mol/L, from three waters round each.", "ωB97M-V": 64.0, "PBE0-D3(BJ)": 60.0, "r²SCAN-D4": 56.1, "LC-ωPBE-D3(BJ)": 67.8, "ωB97M-V in C-PCM": 85.7}]}, {"quantity": "the path's highest free energy above the separate reactants at 25 °C, in kJ/mol", "methods_and_checks": ["Each cluster is a free molecule, whose name gives the bond that breaks after a dash, or as atoms 1 and 2 of its SMILES, and one step's rate isn't a film's etch rate. The functionals' values are def2-TZVPD single points by PySCF 2.15.1, in SMD water unless another continuum is named, on B3LYP-D4's structures, which a learned potential proposed, and with B3LYP-D4's vibrations. Any CCSD(T) is Psi4 1.11's DLPNO, with MP2's correction to the basis limit and ωB97M-V's solvation. The separate reactants are the cluster alone, and the etchant with its waters, each at 1 mol/L but for water, which is pure. Every method's barrier is along the path whose top is the lowest found by ωB97M-V, though it may start from a minimum beside that path, and every method's highest free energy is on that same path, which needn't be the lowest by the other methods. These calculations missed their check against measurements. ωB97M-V's barriers are 13 kJ/mol (17%) off on average for molecules in water, and order 49 of 53 clearly different pairs rightly, but its differences are about as far off as the measured ones are large. Against films' etch rates it's 27 kJ/mol (30%) off for Si, Ge and their compounds, and 44 (54%) too low for metals' oxides. It orders only 24 of 35 clear pairs of films rightly, and wrongly makes nitride faster than silica in dilute HF, and Ge slower than Si in H₂O₂.", {"for": ["OH⁻", "H₃O⁺ (hydrolysis)"], "about": "Water's own path also runs in such a bath, so a barrier above water's doesn't mean that this etchant slows the step."}, {"for": ["H₃O⁺ (hydrolysis)"], "about": "H₃O⁺ has to stay beside the bond, and one of its own few waters attacks, so its barrier is probably higher than in a bath. "}, {"for": ["H₃PO₄ with H₃O⁺"], "about": "The etchant's parts start together, and the cost of bringing them together from a dilute bath is left out."}], "members": [{"member": "OH⁻", "ωB97M-V": -2.4, "PBE0-D3(BJ)": -2.9, "r²SCAN-D4": -10.7, "LC-ωPBE-D3(BJ)": -0.1, "CCSD(T)": 6.5, "ωB97M-V in C-PCM": -8.6}, {"member": "H₃O⁺ (hydrolysis)", "PBE0-D3(BJ)": 66.3, "r²SCAN-D4": 60.7, "LC-ωPBE-D3(BJ)": 67.3, "CCSD(T)": 82.4, "ωB97M-V in C-PCM": 87.4}, {"member": "H₃PO₄", "ωB97M-V": 42.0, "PBE0-D3(BJ)": 40.7, "r²SCAN-D4": 36.6, "LC-ωPBE-D3(BJ)": 45.9}, {"member": "H₂PO₄⁻", "ωB97M-V": 23.8, "PBE0-D3(BJ)": 25.5, "r²SCAN-D4": 20.6, "LC-ωPBE-D3(BJ)": 25.9, "ωB97M-V in C-PCM": 19.2}, {"member": "H₃PO₄ with H₃O⁺", "ωB97M-V": 64.0, "PBE0-D3(BJ)": 60.0, "r²SCAN-D4": 56.1, "LC-ωPBE-D3(BJ)": 67.8, "ωB97M-V in C-PCM": 85.7}]}]}